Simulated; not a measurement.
{"series": "Adsorption of the compounds MCp2 on bare C54-TiSi₂(001)", "what_changes": "the central atom M", "about": "These values are gathered from the members' own records, and the series may have further members that aren't given here. A pair of members is compared in the methods that have both. The methods disagree on it if two put it in opposite orders, each by more than any stated margin, and it's otherwise too close to tell if one is within that margin. Signs are counted likewise. A percentage is null where the mean size is within the margin. Agreement between methods doesn't show that they're right.", "quantities": [{"quantity": "adsorption energy, in eV", "methods_and_checks": ["Plane-wave PAW DFT, with one adsorbate in a periodic slab's cell. A learned potential proposed the poses, r²SCAN+rVV10 relaxed the best, and the other functionals took its lowest structure, which they relaxed again on metals and left as it was elsewhere, so another form may be lower in them. Each value is for the lowest structure found in which the adsorbate stays whole, counted from the clean slab and the free adsorbate, and is negative for binding. A member that reacted in every start, or in effect in its lowest structure, is missing. Reactions weren't searched for and no barrier was calculated, so a member with no remark on a lower product may be only metastable too. Members can also differ in their cell, as each one's coverage shows, and unlike surfaces in their slab's thickness and in how fully they're ended."], "members": [{"member": "MgCp2", "note": "0.6 per nm²; C bonded to the surface's Ti at 2.40 Å, with 3 Mg–C bonds much stretched; counted from a metastable form of the clean slab; its class is unchecked against measurements; its own record has a doubt", "r²SCAN+rVV10": -1.47, "rev-vdW-DF2": -1.5, "optB88-vdW": -1.57}, {"member": "NiCp2", "note": "0.6 per nm²; Ni bonded to the surface's Ti at 2.62 Å, with 7 Ni–C bonds much stretched, with 2 Si–Ti bonds of the slab opened; counted from a metastable form of the clean slab; its class is unchecked against measurements; its own record has a doubt", "r²SCAN+rVV10": -3.47, "rev-vdW-DF2": -3.82}, {"member": "RuCp2", "note": "0.6 per nm²; Ru bonded to the surface's Ti at 2.65 Å, with 6 Ru–C bonds much stretched, with 1 Si–Si bond of the slab opened; counted from a metastable form of the clean slab; its class is unchecked against measurements; its own record has a doubt", "r²SCAN+rVV10": -2.59, "rev-vdW-DF2": -2.52, "optB88-vdW": -2.7}], "agreement": {"margin": 0.05, "all methods": {"on_each_member's_sign": {"agree": 3, "disagree": 0}, "on_each_pair's_order": {"agree": 3, "disagree": 0}}, "rev-vdW-DF2 against r²SCAN+rVV10": {"on_each_member's_sign": {"agree": 3, "disagree": 0}, "on_each_pair's_order": {"agree": 3, "disagree": 0}, "mean_difference": -0.103, "mean_absolute_difference_as_percent_of_the_mean_size": 6.0, "mean_absolute_difference_in_changes_between_members_as_percent_of_their_mean_size": 21.0}, "optB88-vdW against r²SCAN+rVV10": {"on_each_member's_sign": {"agree": 2, "disagree": 0}, "on_each_pair's_order": {"agree": 1, "disagree": 0}, "mean_difference": -0.105, "mean_absolute_difference_as_percent_of_the_mean_size": 5.2, "mean_absolute_difference_in_changes_between_members_as_percent_of_their_mean_size": 0.9}}}]}